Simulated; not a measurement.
{"material": "amorphous Al₄₆Si₄₀Ta₁₄ oxynitride with 13% N", "family": "silicate, aluminate and oxynitride glasses", "design": {"Al": 46, "Mg": 0, "Sr": 0, "La": 0, "Y": 0, "Sc": 0, "Ta": 14, "Ti": 0, "nitrogen": 13}, "nominal_atomic_percent": {"Al": 16.86, "Si": 14.66, "Ta": 5.13, "O": 55.1, "N": 8.23}, "method": "One small cell of this glass, which a learned potential quenched from the melt. r²SCAN in the DFT code relaxed the atoms without spin, in a cell whose volume the potential had set, and HSE06 was run on the result. A gap lies between a cell's highest filled and lowest empty levels at Γ, so tail and defect states count. The formation energy is from the elements' crystals and O₂ and N₂ molecules, with no correction. The quench is many orders of magnitude faster than any real melt's, and the glass has no hydrogen or pores, so a deposited film may be denser or lighter. This composition may crystallise, unmix or lose nitrogen when it is really melted.", "check_against_measurements": "None of these values has been checked against measurements.", "atoms_in_the_cell": {"Al": 14, "N": 6, "O": 44, "Si": 11, "Ta": 4}, "shows_crystalline_order": false, "formation_energy_ev_per_atom": -2.758, "r2scan_gap_ev": 3.226, "hse06_gap_ev": 4.204, "relaxation": {"converged": true, "steps": 13, "energy_change_ev": -0.154, "largest_force_left_ev_per_angstrom": 0.021}, "structure_from_the_learned_potential": {"cubic_cell_side_angstrom": 10.142, "positions_angstrom": {"Al": [[1.321, 4.181, 5.281], [3.543, 2.112, 6.677], [9.262, 5.569, 2.647], [4.011, 6.642, 3.277], [6.751, 5.074, 3.698], [1.72, 5.889, 2.328], [4.216, 4.833, 5.965], [1.793, 6.785, 5.335], [0.291, 5.615, 8.018], [4.835, 10.097, 5.478], [4.265, 3.773, 1.851], [9.956, 0.871, 1.564], [8.709, 3.377, 8.182], [6.793, 9.143, 7.034]], "N": [[2.66, 8.759, 9.565], [6.386, 9.001, 5.221], [3.808, 10.106, 1.138], [3.633, 1.628, 8.564], [1.002, 9.531, 1.863], [1.428, 8.404, 4.502]], "O": [[7.068, 3.48, 7.184], [0.615, 7.066, 8.841], [5.054, 9.541, 7.441], [5.731, 6.633, 3.434], [1.25, 5.522, 6.542], [2.524, 3.796, 10.019], [10.119, 3.161, 5.156], [5.428, 5.951, 6.636], [1.218, 5.475, 4.049], [5.775, 4.107, 4.979], [2.877, 7.547, 2.102], [6.081, 9.962, 9.828], [0.31, 9.707, 8.52], [8.993, 8.851, 3.577], [0.653, 4.692, 1.526], [6.066, 1.152, 1.952], [8.765, 5.186, 7.547], [9.538, 1.635, 3.078], [1.919, 8.321, 6.931], [0.359, 0.249, 6.064], [7.856, 3.259, 9.738], [8.416, 4.081, 3.387], [9.667, 2.044, 7.757], [6.706, 8.784, 2.008], [0.247, 6.993, 2.416], [8.09, 0.069, 7.295], [5.226, 1.752, 5.997], [6.277, 5.69, 9.401], [3.79, 2.311, 2.558], [3.396, 5.194, 2.379], [4.911, 3.576, 0.145], [4.415, 0.029, 3.787], [2.995, 0.417, 5.947], [2.924, 3.465, 5.585], [4.052, 3.934, 7.652], [7.647, 2.178, 4.924], [8.118, 5.601, 1.285], [0.176, 4.206, 9.074], [8.435, 0.346, 0.883], [8.069, 6.369, 3.912], [7.369, 7.627, 7.669], [5.958, 4.254, 2.286], [0.557, 2.14, 0.62], [3.477, 6.245, 4.973]], "Si": [[6.482, 2.826, 5.81], [1.677, 9.529, 5.76], [3.784, 3.246, 9.114], [4.491, 0.858, 2.425], [2.505, 9.001, 1.204], [9.001, 2.691, 4.114], [6.905, 0.014, 1.105], [0.39, 8.52, 3.113], [1.345, 8.453, 8.524], [0.928, 3.633, 0.273], [9.613, 0.491, 7.439]], "Ta": [[4.238, 10.051, 9.246], [6.92, 5.872, 7.661], [7.195, 8.158, 3.735], [6.875, 4.451, 0.56]]}}, "structure_relaxed_by_dft": {"cubic_cell_side_angstrom": 10.142, "positions_angstrom": {"Al": [[1.356, 4.155, 5.299], [3.526, 1.983, 6.584], [9.243, 5.539, 2.633], [4.016, 6.647, 3.284], [6.75, 5.059, 3.704], [1.723, 5.873, 2.329], [4.288, 4.887, 6.052], [1.785, 6.761, 5.345], [0.279, 5.599, 8.043], [4.882, 10.047, 5.425], [4.285, 3.746, 1.898], [9.953, 0.861, 1.551], [8.667, 3.351, 8.185], [6.8, 9.141, 7.035]], "N": [[2.638, 8.811, 9.564], [6.434, 8.978, 5.215], [3.77, 0.032, 1.11], [3.664, 1.73, 8.473], [0.979, 9.516, 1.86], [1.382, 8.369, 4.503]], "O": [[7.059, 3.413, 7.19], [0.642, 7.041, 8.867], [5.055, 9.548, 7.418], [5.733, 6.633, 3.424], [1.229, 5.507, 6.551], [2.501, 3.818, 9.987], [0.01, 3.142, 5.148], [5.605, 6.032, 6.513], [1.272, 5.451, 4.062], [5.789, 4.085, 4.992], [2.88, 7.561, 2.115], [6.033, 10.048, 9.833], [0.242, 9.661, 8.515], [8.974, 8.828, 3.554], [0.664, 4.669, 1.533], [6.05, 1.185, 1.963], [8.753, 5.175, 7.53], [9.552, 1.603, 3.081], [1.895, 8.317, 6.941], [0.352, 0.247, 6.077], [7.812, 3.248, 9.755], [8.434, 4.054, 3.382], [9.679, 2.04, 7.787], [6.676, 8.829, 2.007], [0.238, 6.959, 2.415], [8.058, 0.116, 7.278], [5.233, 1.714, 5.94], [6.216, 5.7, 9.396], [3.783, 2.306, 2.639], [3.405, 5.185, 2.395], [4.896, 3.554, 0.18], [4.418, 10.091, 3.742], [2.991, 0.356, 5.891], [2.965, 3.465, 5.695], [4.119, 4.251, 7.779], [7.668, 2.15, 4.913], [8.108, 5.567, 1.262], [0.132, 4.195, 9.097], [8.413, 0.367, 0.862], [8.07, 6.346, 3.903], [7.413, 7.672, 7.782], [5.974, 4.231, 2.294], [0.57, 2.122, 0.608], [3.501, 6.266, 5.02]], "Si": [[6.498, 2.792, 5.8], [1.642, 9.496, 5.756], [3.794, 3.347, 9.083], [4.488, 0.864, 2.426], [2.494, 9.033, 1.194], [9.015, 2.665, 4.107], [6.885, 0.062, 1.105], [0.372, 8.494, 3.092], [1.324, 8.452, 8.533], [0.925, 3.612, 0.268], [9.594, 0.491, 7.444]], "Ta": [[4.214, 10.11, 9.221], [6.963, 5.934, 7.695], [7.186, 8.143, 3.691], [6.835, 4.462, 0.534]]}}, "run_times": ["a learned potential's quench at 7 K/ps in LAMMPS, 4 melts to a run, 4 runs (398 to 401 atoms): 3,099 to 4,263 s each on 4 vCPUs (AMD EPYC).", "a learned potential's quench of 6 small cells in LAMMPS (79 atoms): 215 s on 4 vCPUs (AMD EPYC).", "r²SCAN relaxation, 6 runs (79 to 82 atoms): 49 to 113 s each on 16 vCPUs (Intel Xeon).", "r²SCAN single point, 6 runs (79 to 82 atoms): 7 to 15 s each on 16 vCPUs (AMD EPYC, Intel Xeon).", "HSE06 single point, 6 runs (79 to 82 atoms): 20 to 31 s each on 16 vCPUs (Intel Xeon)."]}